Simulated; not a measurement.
{"material": "P6₃/mmc Ti₂GaC(0001) on Fd-3m ZnGa₂O₄(111)", "family": "metals on semiconductors and insulators", "design": {"substrate": "ZnGa2O4", "film": "Ti2GaC", "fit": 1}, "method": "One abrupt interface between two stoichiometric slabs in vacuum, at 0 K, with the film strained to the substrate. Each crystal was relaxed beforehand in r²SCAN+rVV10 in VASP. The learned potential PET-MAD ranked its faces and endings, and with D3 chose the arrangement, and but for a ferromagnet set the film's thinning and inner displacements and each slab's far face, which DFT holds as they are. r²SCAN+rVV10 in our DFT code (PAW, 480 eV, dipole correction) relaxed up to 6 Å on each side of the interface, and the same atoms of each slab alone, for up to three pairs of endings. The values are those of the pair with the highest work of separation less what its two cuts cost in the potential. Band edges are those of the unstrained bulk crystals in HSE06, plus any spin–orbit shift from r²SCAN in VASP, lined up by the atoms' potentials in each slab's middle, and followed to the interface along any field there.", "check_against_measurements": {"summary": "The barriers were compared with published measurements on 249 pairs, whatever face was measured and with a pair's two barriers related by its measured gap, and were 0.45 eV off for electrons and 0.53 for holes (root mean square), with the largest misses on wide gaps. Their differences between two substrates under one metal beat predicting none, though for electrons only narrowly without the gaps of over 5 eV, but those between two metals on one substrate didn't: they were 0.44 eV off against 0.38, though 70% of those measured at 0.2 eV or more had the right sign. The works were compared with those of 62 pairs, mostly from liquid drops on ceramics or glass and then raised by 28% (the median by which the solid metals' calculated surface energies exceed their liquids' measured surface tensions), and were 0.76 J/m² too high on average, most of all on nitrides, SiC and diamond, and their differences were worse than predicting none (1.04 against 0.54 J/m²). The dipole is unchecked. Where two metals' barriers were calculated to differ by 0.65 eV or more, the measured difference was typically a third of that, so a ranking of metals is the calculation's, and may not hold in real contacts. The 25 electron barriers that were calculated at 0.6 eV or less, with 1.5 eV or more for holes, were 0.5 eV too low on average. About a fifth of the library was added after this comparison: most of its magnets, ordered alloys and semimetals, every crystal of over 24 atoms, and those with Pr, Nd or a noble gas. Eleven electron barriers with those metals, seven of them Cr's, were then 0.77 eV off, or 0.43 without Cr on BN, which was 2.2 eV too low. Three more were stopped unfinished.", "properties": {"electron barrier": {"bar": "missed, with an error in a change of substrate of 0.63 eV, against a bar of 0.40 and 1.31 for predicting no change", "least_change_taken_as_resolved": "0.65 eV"}, "hole barrier": {"bar": "missed, with an error in a change of substrate of 0.80 eV, against a bar of 0.40 and 1.71 for predicting no change", "least_change_taken_as_resolved": "0.8 eV"}}, "failed": {"a barrier's change between two metals on one substrate": "an error of 0.44 eV, against a bar of 0.40 and 0.38 for predicting no change", "work of separation": "an error in a change of 1.04 J/m², against a bar of 0.45 and 0.54 for predicting no change"}}, "known_limit": "Against measurements of liquid metals on crystals with a gap, this method's works of separation did worse than predicting no change. They are those of ideal, clean faces, and can be many times the measured ones, above all on diamond, SiC and nitrides. Our DFT code often warns that a k-mesh, which is shifted off Γ, lacks the crystal's symmetry. For 107 bulk crystals with that warning, the HSE06 gaps were within 0.1 eV of VASP's. Its effect on the slabs is untested.", "warnings": ["Nothing tests whether the two crystals would react, or whether this interface could be grown. Other faces, endings or oxygen contents can give very different values."], "caution": "Some of these results are doubtful; see the notes after them.", "substrate": {"formula": "ZnGa2O4", "space_group": "Fd-3m", "lattice_lengths_A": [8.322, 8.322, 8.322], "face": "(111)", "cells_in_the_ending": 2, "outer_planes_before_relaxing": "Ga, Zn₂ at 0.6 Å, O₈ at 1.3 Å, Ga₆ at 2.4 Å", "hse06_gap_eV": 4.42, "spin_orbit_coupling_included": true, "bare_ionisation_energy_eV": 6.49, "bare_electron_affinity_eV": 2.07}, "film": {"formula": "Ti2GaC", "space_group": "P6_3/mmc", "lattice_lengths_A": [3.064, 3.064, 13.316], "face": "(0001)", "cells_in_the_ending": 1, "outer_planes_before_relaxing": "Ti, C at 1.1 Å, Ti at 2.3 Å", "bare_work_function_eV": 4.73}, "fit": "8 cells of Ti₂GaC(0001) on 2 of ZnGa₂O₄(111), with [11-20] along [1-10], in 60.0 Å² and 176 atoms; the film is strained by −4.0% and −4.0% in the plane and +2.2% along its normal", "values": {"electron_barrier_eV": -0.18, "hole_barrier_eV": 4.6, "work_of_separation_J_per_m2": 3.54, "shortest_distance_across_A": 2.06, "interface_dipole_eV": 2.84}, "standard_errors": {"electron_barrier_eV": 0.23, "hole_barrier_eV": 0.23}, "definitions": {"electron_barrier_eV": "The substrate's conduction edge less the Fermi level.", "hole_barrier_eV": "The Fermi level less the substrate's valence edge.", "work_of_separation_J_per_m2": "The energy to part the interface into two relaxed slabs, with the film still strained.", "shortest_distance_across_A": "The shortest distance between an atom of the substrate and one of the film.", "interface_dipole_eV": "How far joining raises the film's levels against the substrate's, from where a common vacuum level puts them.", "standard_errors": "Rough allowances for tied endings, a field in a slab or charge in r²SCAN's bands. They aren't statistical, and leave out the method's own error."}, "search": ["the learned potential PET-MAD, with D3's dispersion, relaxed 32 placings of 2 pairs of endings, and has a work of separation of 4.01 J/m² for this one", "ZnGa₂O₄(111) is made neutral by a partly filled outer plane, and ends, before relaxing and in 2 cells of its face, in Ga, Zn₂ at 0.6 Å, O₈ at 1.3 Å, Ga₆ at 2.4 Å", "Ti₂GaC ends, before relaxing and in one cell of its face, in Ti, C at 1.1 Å, Ti at 2.3 Å"], "other_endings": [], "bonding": "shortest distance across 2.06 Å (Ti–O, the film's atom first); contacts within 1.17 times their covalent radii and 0.7 Å of both atoms' shortest: Ti–O 8.3 per nm² at 2.06–2.18 Å, Ti–Ga 5.0 per nm² at 2.49–2.58 Å, Ti–Zn 10.0 per nm² at 2.58–2.68 Å", "structure": {"cell_A": [[-2.942, 5.096, 0.0], [-8.827, -5.096, 0.0], [0.0, 0.0, 44.8]], "symbols": "Ga Zn Zn O O O O O O O O Ga Ga Ga Ga Ga Ga O O O O O O O O Zn Zn Ga Ga Zn Zn O O O O O O O O Ga Ga Ga Ga Ga Ga O O O O O O O O Zn Zn Ga Ga Zn Zn O O O O O O O O Ga Ga Ga Ga Ga Ga O O O O O O O O Zn Zn Ga Ga Zn Zn O O O O O O O O Ga Ga Ga Ga Ga Ga O O O O O O O O Zn Zn Ga Ga Ti C Ti Ga Ti C Ti Ga Ti C Ti Ga Ti C Ti Ga Ti C Ti Ga Ti C Ti Ga Ti C Ti Ga Ti C Ti Ga Ti C Ti Ga Ti C Ti Ga Ti C Ti Ga Ti C Ti Ga Ti C Ti Ga Ti C Ti Ga Ti C Ti Ga Ti C Ti", "substrate_atoms": 112, "positions_from_the_learned_potential_A": [[-5.89, 3.39, 6.72], [-8.92, 1.65, 7.42], [-2.86, 1.74, 7.45], [-7.44, -2.47, 7.74], [-7.25, 2.6, 7.58], [-8.8, -0.12, 7.74], [-4.54, 2.58, 7.57], [-10.18, -2.48, 7.78], [-2.98, -0.13, 7.56], [-0.04, -0.02, 7.87], [-5.85, 0.02, 7.89], [-4.49, -0.83, 8.91], [-4.32, 4.3, 8.94], [-5.91, 1.62, 8.91], [-10.25, -0.83, 8.73], [-7.38, -0.87, 8.71], [-8.79, -3.37, 8.73], [-2.94, -1.69, 9.76], [-8.81, -1.69, 9.87], [-7.22, 0.8, 10.04], [-10.45, 0.76, 10.01], [-5.86, -1.56, 10.04], [-1.37, 0.77, 10.04], [-4.5, 0.8, 10.02], [-2.96, 3.53, 10.05], [-5.93, -3.42, 10.67], [-2.9, 1.72, 10.71], [-8.79, -5.08, 11.25], [-5.92, -0.02, 11.27], [-5.88, 3.4, 11.85], [-8.84, -1.7, 11.8], [-4.55, -0.77, 12.52], [-1.34, -0.77, 12.52], [-5.88, 1.54, 12.52], [-10.43, -0.77, 12.52], [-7.22, -0.77, 12.52], [-8.83, -3.55, 12.52], [-8.83, 1.7, 12.63], [-2.94, 1.7, 12.63], [-1.47, 0.85, 13.67], [-7.36, -4.25, 13.67], [-2.94, 3.4, 13.67], [-7.36, 0.85, 13.67], [-4.41, 0.85, 13.67], [-5.88, -1.7, 13.67], [-8.83, -5.1, 14.71], [-5.88, 0.0, 14.71], [-4.28, 2.47, 14.82], [-4.55, -2.63, 14.82], [-2.94, 0.16, 14.82], [-7.22, -2.63, 14.82], [-1.61, 2.47, 14.82], [-8.83, 0.16, 14.82], [-5.88, 3.4, 15.47], [-8.83, -1.7, 15.47], [-5.88, -3.4, 16.07], [-2.94, 1.7, 16.07], [-8.83, -5.1, 16.67], [-5.88, 0.0, 16.67], [-1.61, 0.93, 17.33], [-7.22, -4.17, 17.33], [-2.94, 3.24, 17.33], [-7.49, 0.93, 17.33], [-4.28, 0.93, 17.33], [-5.88, -1.85, 17.33], [-5.88, 3.4, 17.44], [-8.83, -1.7, 17.44], [-7.36, -2.55, 18.48], [-4.41, -2.55, 18.48], [-8.83, 0.0, 18.48], [-4.41, 2.55, 18.48], [-1.47, 2.55, 18.48], [-2.94, -0.0, 18.48], [-5.88, -3.4, 19.51], [-2.94, 1.7, 19.51], [-10.16, -0.93, 19.62], [-1.61, -0.93, 19.62], [-8.83, -3.24, 19.62], [-4.28, -0.93, 19.62], [-7.49, -0.93, 19.62], [-5.88, 1.85, 19.62], [-11.76, 0.0, 20.36], [-5.89, -0.0, 20.09], [-2.89, -1.67, 20.82], [-8.92, -1.75, 20.87], [-8.86, 1.68, 21.43], [-2.9, 1.72, 21.45], [-7.57, -2.54, 22.12], [-4.26, -2.46, 22.02], [-8.92, -0.19, 22.12], [-4.5, 2.69, 22.16], [-10.18, -2.48, 22.3], [-2.86, -0.14, 22.16], [-11.76, 0.01, 22.41], [-5.84, 0.03, 22.05], [-4.38, -0.86, 23.08], [-1.46, -0.84, 23.44], [-5.87, 1.73, 23.07], [-10.3, -0.84, 23.49], [-7.34, -0.84, 22.92], [-8.82, -3.4, 23.49], [-2.98, -1.72, 24.42], [-8.86, -1.71, 24.54], [-7.27, 0.77, 24.03], [-7.43, -4.29, 24.6], [-5.91, -1.58, 24.04], [-1.36, 0.76, 24.59], [-4.61, 0.74, 24.2], [-2.96, 3.54, 24.59], [-8.65, 1.8, 24.89], [-3.05, 1.63, 24.75], [-6.06, -0.09, 25.2], [-0.03, -0.01, 38.08], [-1.5, 0.83, 35.9], [-1.5, -0.87, 34.71], [-0.03, -0.02, 33.54], [-1.51, 0.84, 31.34], [-0.03, -0.02, 29.01], [-1.52, -0.88, 27.8], [-1.53, 0.84, 26.68], [-8.86, -0.01, 38.08], [-7.39, -4.26, 35.9], [-10.33, -0.87, 34.71], [-8.86, -0.02, 33.54], [-7.39, -4.26, 31.34], [-8.91, -0.05, 29.17], [-10.31, -0.87, 27.8], [-7.33, -4.23, 26.69], [-1.5, 2.53, 38.08], [-2.97, 3.38, 35.9], [-2.97, 1.68, 34.71], [-1.5, 2.53, 33.54], [-2.98, 3.38, 31.34], [-1.48, 2.55, 29.05], [-2.95, 1.7, 27.97], [-2.98, 3.36, 26.68], [-7.39, -2.56, 38.08], [-8.86, -1.71, 35.9], [-8.86, -3.41, 34.71], [-7.39, -2.56, 33.54], [-8.86, -1.71, 31.34], [-7.45, -2.59, 29.18], [-8.85, -3.4, 27.8], [-8.79, -1.67, 26.6], [-4.44, -2.56, 38.08], [-5.92, -1.71, 35.9], [-5.92, -3.41, 34.71], [-4.44, -2.56, 33.54], [-5.92, -1.71, 31.34], [-4.43, -2.56, 29.22], [-5.95, -3.43, 28.13], [-5.92, -1.75, 27.03], [-4.44, 2.53, 38.08], [-2.97, -1.71, 35.9], [-5.92, 1.68, 34.71], [-4.44, 2.53, 33.54], [-2.98, -1.71, 31.34], [-4.42, 2.57, 29.11], [-5.91, 1.71, 28.03], [-3.04, -1.75, 26.58], [-5.92, -0.01, 38.08], [-7.39, 0.83, 35.9], [-7.39, -0.87, 34.71], [-5.92, -0.02, 33.54], [-7.39, 0.84, 31.34], [-5.9, -0.01, 29.23], [-7.41, -0.88, 28.08], [-7.42, 0.84, 27.03], [-2.97, -0.01, 38.08], [-4.44, 0.83, 35.9], [-4.45, -0.87, 34.71], [-2.97, -0.02, 33.54], [-4.45, 0.84, 31.34], [-2.93, -0.02, 29.11], [-4.42, -0.87, 28.03], [-4.45, 0.83, 26.91]], "relaxed_positions_A": [[-5.89, 3.39, 6.72], [-8.92, 1.65, 7.42], [-2.86, 1.74, 7.45], [-7.44, -2.47, 7.74], [-7.25, 2.6, 7.58], [-8.8, -0.12, 7.74], [-4.54, 2.58, 7.57], [-10.18, -2.48, 7.78], [-2.98, -0.13, 7.56], [-0.04, -0.02, 7.87], [-5.85, 0.02, 7.89], [-4.49, -0.83, 8.91], [-4.32, 4.3, 8.94], [-5.91, 1.62, 8.91], [-10.25, -0.83, 8.73], [-7.38, -0.87, 8.71], [-8.79, -3.37, 8.73], [-2.94, -1.69, 9.76], [-8.81, -1.69, 9.87], [-7.22, 0.8, 10.04], [-10.45, 0.76, 10.01], [-5.86, -1.56, 10.04], [-1.37, 0.77, 10.04], [-4.5, 0.8, 10.02], [-2.96, 3.53, 10.05], [-5.93, -3.42, 10.67], [-2.9, 1.72, 10.71], [-8.79, -5.08, 11.25], [-5.92, -0.02, 11.27], [-5.88, 3.4, 11.85], [-8.84, -1.7, 11.8], [-4.55, -0.77, 12.52], [-1.34, -0.77, 12.52], [-5.88, 1.54, 12.52], [-10.43, -0.77, 12.52], [-7.22, -0.77, 12.52], [-8.83, -3.55, 12.52], [-8.83, 1.7, 12.63], [-2.94, 1.7, 12.63], [-1.47, 0.85, 13.67], [-7.36, -4.25, 13.67], [-2.94, 3.4, 13.67], [-7.36, 0.85, 13.67], [-4.41, 0.85, 13.67], [-5.88, -1.7, 13.67], [-8.83, -5.1, 14.71], [-5.88, 0.0, 14.71], [-4.28, 2.47, 14.82], [-4.55, -2.63, 14.82], [-2.94, 0.16, 14.82], [-7.22, -2.63, 14.82], [-1.61, 2.47, 14.82], [-8.83, 0.16, 14.82], [-5.88, 3.4, 15.47], [-8.83, -1.7, 15.47], [-5.88, -3.4, 16.07], [-2.94, 1.7, 16.07], [-8.83, -5.1, 16.67], [-5.88, 0.0, 16.67], [-1.61, 0.93, 17.33], [-7.22, -4.17, 17.33], [-2.94, 3.24, 17.33], [-7.49, 0.93, 17.33], [-4.28, 0.93, 17.33], [-5.88, -1.85, 17.33], [-5.88, 3.4, 17.44], [-8.83, -1.7, 17.44], [-7.36, -2.55, 18.48], [-4.41, -2.55, 18.48], [-8.83, 0.0, 18.48], [-4.41, 2.55, 18.48], [-1.47, 2.55, 18.48], [-2.94, 0.0, 18.48], [-5.88, -3.4, 19.51], [-2.94, 1.7, 19.51], [-10.16, -0.93, 19.62], [-1.61, -0.93, 19.62], [-8.83, -3.24, 19.62], [-4.28, -0.93, 19.62], [-7.49, -0.93, 19.62], [-5.88, 1.85, 19.62], [-11.76, 0.0, 20.38], [-5.88, 0.0, 20.09], [-2.89, -1.67, 20.83], [-8.94, -1.76, 20.89], [-8.86, 1.68, 21.45], [-2.91, 1.72, 21.47], [-7.57, -2.54, 22.12], [-4.25, -2.45, 22.01], [-8.93, -0.19, 22.12], [-4.5, 2.69, 22.15], [-10.18, -2.48, 22.29], [-2.86, -0.14, 22.15], [-11.75, 0.01, 22.42], [-5.83, 0.03, 22.02], [-4.38, -0.85, 23.09], [-1.45, -0.84, 23.44], [-5.87, 1.73, 23.09], [-10.3, -0.84, 23.5], [-7.32, -0.83, 22.9], [-8.82, -3.4, 23.5], [-2.97, -1.72, 24.4], [-8.89, -1.73, 24.56], [-7.28, 0.76, 24.01], [-7.43, -4.29, 24.62], [-5.92, -1.58, 24.01], [-1.36, 0.76, 24.6], [-4.64, 0.72, 24.19], [-2.96, 3.54, 24.6], [-8.61, 1.82, 24.93], [-3.09, 1.62, 24.78], [-6.1, -0.12, 25.22], [-0.02, -0.01, 38.15], [-1.49, 0.84, 35.97], [-1.49, -0.86, 34.78], [-0.02, -0.01, 33.61], [-1.49, 0.84, 31.41], [-0.03, -0.02, 29.05], [-1.51, -0.87, 27.82], [-1.54, 0.85, 26.7], [-8.84, -0.01, 38.15], [-7.37, -4.26, 35.97], [-10.32, -0.86, 34.78], [-8.85, -0.01, 33.61], [-7.38, -4.26, 31.41], [-8.92, -0.07, 29.23], [-10.32, -0.86, 27.83], [-7.3, -4.21, 26.71], [-1.49, 2.54, 38.15], [-2.96, 3.39, 35.97], [-2.96, 1.69, 34.78], [-1.49, 2.54, 33.61], [-2.96, 3.39, 31.41], [-1.47, 2.55, 29.08], [-2.95, 1.7, 28.03], [-2.98, 3.34, 26.7], [-7.37, -2.56, 38.15], [-8.85, -1.71, 35.97], [-8.85, -3.41, 34.78], [-7.37, -2.56, 33.61], [-8.85, -1.71, 31.41], [-7.46, -2.59, 29.23], [-8.85, -3.41, 27.83], [-8.75, -1.66, 26.62], [-4.43, -2.56, 38.15], [-5.9, -1.71, 35.97], [-5.9, -3.41, 34.78], [-4.43, -2.56, 33.61], [-5.91, -1.71, 31.41], [-4.41, -2.54, 29.27], [-5.95, -3.43, 28.22], [-5.92, -1.76, 27.09], [-4.43, 2.54, 38.15], [-2.96, -1.71, 35.97], [-5.9, 1.69, 34.78], [-4.43, 2.54, 33.61], [-2.96, -1.71, 31.41], [-4.42, 2.59, 29.15], [-5.9, 1.7, 28.08], [-3.06, -1.76, 26.58], [-5.9, -0.01, 38.15], [-7.37, 0.84, 35.97], [-7.37, -0.86, 34.78], [-5.9, -0.01, 33.61], [-7.38, 0.84, 31.41], [-5.89, -0.0, 29.29], [-7.4, -0.87, 28.15], [-7.43, 0.85, 27.09], [-2.96, -0.01, 38.15], [-4.43, 0.84, 35.97], [-4.43, -0.86, 34.78], [-2.96, -0.01, 33.61], [-4.43, 0.84, 31.41], [-2.91, -0.02, 29.15], [-4.42, -0.86, 28.08], [-4.44, 0.83, 26.95]], "largest_force_eV_per_A": 0.032}, "notes_on_the_results": {"warnings": ["The slab of ZnGa₂O₄ carries a field, by which its levels are put 1.56 eV lower at the interface than in its middle. The values are less sure for that.", "Alone, the slab of ZnGa₂O₄ has states deep in its gap, as a face that isn't fully reconstructed does. Its bare levels, the dipole and the work may therefore be far from a real surface's.", "A negative barrier's size isn't reliable, since the edges were corrected after the charge had settled, and the k-mesh misses the band's extremum. It means that there is little or no barrier, and that the other is about the gap."]}, "run_times": ["structure search with the learned potential PET-MAD and D3 (176 atoms): 569 s on 16 vCPUs (AMD EPYC).", "r²SCAN+rVV10 potentials and edges of a bulk crystal in our DFT code (14 atoms): 4 s on 16 vCPUs (AMD EPYC).", "HSE06 band edges of a bulk crystal in our DFT code (14 atoms): 18 s on 16 vCPUs (Intel Xeon).", "r²SCAN+rVV10 relaxation of a slab in our DFT code, 3 runs (64 to 176 atoms): 96 to 612 s each on 16 vCPUs (AMD EPYC, Intel Xeon).", "r²SCAN+rVV10 single point of a slab in our DFT code (176 atoms): 310 s on 60 vCPUs (AMD EPYC).", "r²SCAN+rVV10 single point of a slab in our DFT code, 2 runs (64 to 112 atoms): 87 to 154 s each on 16 vCPUs (Intel Xeon)."]}